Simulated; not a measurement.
{"formula": "Fr3MnH5", "space_group": "I4/mcm", "property": "magnetic ground state among collinear orders", "method": {"name": "r²SCAN+rVV10", "program": "dft", "known_error": "On insulators without a U in our tests, it told rightly whether a magnet has a net moment or is an antiferromagnet in 124 of 135, missed measured ordered moments by 0.4 μB on average, and gave an order to 9 of 22 that really have none."}, "notes": ["The moments are spins alone, and a site's is that within a sphere whose radius is about 0.4 of its atom's shortest bond.", "The values with spin–orbit coupling rest on a further run, with no atom moved and the spins started along c. All the others leave it out.", "Nearly all the compounds of Fr from which the hull is built are copies of like elements' compounds, so a missing competing phase is likelier than usual.", "Without a U, the gap in r²SCAN+rVV10 of a compound with moments on an open d shell can be several times too narrow."], "caution": "Some of these results are doubtful; see the notes after them.", "values": {"magnetic_order": "antiferromagnetic", "kind_of_order_is_decided_in_this_method": true, "net_moment_μB_per_formula_unit": 0.0, "site_moments_μB": {"Mn": [3.43, -3.43]}, "with_spin_orbit": {"sizes_of_spin_moments_μB": {"Mn": 3.43}}, "without_it_on_the_same_k_points": {"sizes_of_spin_moments_μB": {"Mn": 3.43}}, "list_of_orders": [{"order": "the ground state's order (spins opposed in half of the Mn–Mn pairs at 5.91 Å and all at 6.30 Å)", "energy_meV_per_magnetic_atom": -10.2}, {"order": "spins opposed in all of the Mn–Mn pairs at 5.91 Å and none at 6.30 Å", "energy_meV_per_magnetic_atom": -8.8}, {"order": "spins opposed in half of the Mn–Mn pairs at 5.91 Å and none at 6.30 Å", "energy_meV_per_magnetic_atom": -8.0}, {"order": "spins opposed in half of the Mn–Mn pairs at 5.91 Å and half at 6.30 Å", "energy_meV_per_magnetic_atom": -7.2}, {"order": "parallel spins", "energy_meV_per_magnetic_atom": 0}]}, "structure": {"cell": {"a": 8.357, "c": 12.608}, "sites": [["Fr", "4a", 0, 0, 0.25], ["Fr", "8h", 0.181, 0.681, 0], ["Mn", "4b", 0, 0.5, 0.25], ["H", "4c", 0, 0, 0], ["H", "16l", 0.1206, 0.6206, 0.333]], "relaxed_in": "r²SCAN+rVV10", "starting_structure": "a guess, made by putting other elements into another crystal's structure, with its cell estimated from like compounds, by learned potentials and a fit to DFT's volumes"}, "ground_state": {"method": "r²SCAN+rVV10", "program": "dft", "energy_above_hull_meV_per_atom": 0}, "notes_on_the_results": {"notes": ["By their coarse meshes of k-points, the list's energies can be several meV off.", "Spins are opposed in half of the Mn–Mn pairs at 5.91 Å and in all at 6.30 Å.", "This is the lowest state found from seven collinear starts. The list's distances and energies, per Mn, are from rougher runs with fewer k-points, on the structure relaxed from parallel spins. With the full k-points, and relaxed only where that promised a gain, this state lies 9.9 meV per Mn below parallel spins. Relaxing this order promised next to no gain, so its structure is the one to which the parallel start relaxed. The list leaves out further states, from −6.9 up."]}}